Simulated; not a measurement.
{"property": "ideal tensile strength", "host": "ZrN", "host_structure": "rock-salt", "load": "tension along [1 1 1]", "hydrostatic_pressure_GPa": -2, "series": ["The ideal strength of rock-salt ZrN in tension along [1 1 1], by pressure"], "definition": "The crystal is stretched along [1 1 1], which is z, with its atoms and the other five stresses relaxed. The x axis is along [1 -1 0]. The pressure, which is negative in tension, is applied first and kept. Strains are from that state, and stresses are beyond it. The ideal strength is the first peak of the true stress against the engineering strain, along a path that keeps the cell's periodicity and the symmetry that the load leaves. It is an upper bound for a crystal with no defects, and real ones usually fail far below it.", "method": "r²SCAN, PBEsol and RPBE each relaxed the crystal and followed its own path, in VASP 6.6.1 (a patched build), in a cell of 2 atoms with 5,832 k-points and Methfessel–Paxton smearing of 0.2 eV. All values are from plane waves to 600 eV and the PAW datasets Zr_sv_GW and N_GW_new. Stresses were corrected for the basis's Pulay stress. An optimiser of ours relaxed whatever the load's symmetry leaves free, until what was left should change the stress by about 1% or 0.02 GPa, though a point, even the peak, can be some 6% high where the crystal is about to give way. The highest point was then nudged, within that symmetry, and relaxed again more tightly. A fall of under 2% or 0.12 GPa isn't counted as a peak. The peak is the highest calculated point, so its strain can be off by half a step, and its stress can be about 2% low. The runs had no spin, and at the highest stress a start from parallel moments found no lower state. r²SCAN's path was tested near its highest stress, and further back if it was unstable there. The test took the phonons by finite displacements (Phonopy), at the 16 wavevectors of a supercell of 32 atoms with 160 k-points, and long waves in every direction from the elastic constants under that stress. It misses instabilities at other wavevectors, and any that has healed by that strain. Wavevectors are in the conventional cell's reciprocal vectors. A long wave's stiffness isn't given where a phonon at Γ is imaginary. There is no spin–orbit coupling, zero-point motion or temperature.", "known_errors": "Values of this sort haven't been checked against measurements. In a sample of cases, a finer k-mesh with less smearing moved most peaks by under 1%, but several metals' by up to 7%. Where a curve pauses, the mesh can also decide whether that pause counts as the first peak, and so change the value severalfold. Single points in a second code, our DFT code, on the same structures gave most peak stresses within 2%, and all over 1 GPa within 6%. A metal's first slope is less certain than its peak. ", "peak_stress_GPa": {"r2SCAN": 91.1, "PBEsol": 90.5, "RPBE": 79.4}, "agreement": "The methods span 11.7 GPa, or 13% of their mean size.", "strain_at_the_peak_percent": {"r2SCAN": 42.5, "PBEsol": 42.5, "RPBE": 42.5}, "how_the_path_ends": {"r2SCAN, PBEsol and RPBE": "The stress passes through a smooth peak."}, "earlier_instability": "In r²SCAN the path becomes unstable at about 18.5% strain and 56.2 GPa, which is 62% of its highest stress, by a soft phonon at q = (0.5, 0.5, 0). Beyond that the crystal would leave this path. It may fail there, or turn into a less symmetric form that carries more, which wasn't followed.", "unstrained_crystal": {"space_group": "Fm-3m (225)", "conventional_cell_to_which_the_indices_refer": {"r2SCAN": {"a_ang": 4.598}, "PBEsol": {"a_ang": 4.565}, "RPBE": {"a_ang": 4.632}}, "structure_r2SCAN": {"cell_ang": [[-1.626, -0.939, 2.655], [1.626, -0.939, 2.655], [0.0, 1.877, 2.655]], "atoms_ang": ["Zr 0.000 0.000 0.000", "N 0.000 0.000 3.982"]}}, "path_r2SCAN": {"columns": ["strain_percent", "stress_GPa", "enthalpy_meV_per_atom", "volume_change_percent", "strain_along_x_percent", "strain_along_y_percent", "the_Zr–N_bond_that_stretches_most_ang"], "rows": ["0.0 | 0.0 | 0.0 | 0.0 | 0.0 | 0.0 | 2.299", "1.0 | 3.24 | 1.2 | 0.4 | -0.3 | -0.3 | 2.302", "2.5 | 8.11 | 7.6 | 1.1 | -0.7 | -0.7 | 2.308", "5.0 | 16.1 | 30.0 | 2.3 | -1.3 | -1.3 | 2.318", "7.5 | 24.0 | 66.8 | 3.5 | -1.9 | -1.9 | 2.33", "10.0 | 31.8 | 117.6 | 4.9 | -2.3 | -2.3 | 2.344", "12.5 | 39.4 | 181.6 | 6.4 | -2.8 | -2.8 | 2.358", "15.0 | 46.7 | 258.5 | 7.9 | -3.1 | -3.1 | 2.374", "17.5 | 53.6 | 347.5 | 9.7 | -3.4 | -3.4 | 2.392", "20.0 | 60.1 | 448.0 | 11.6 | -3.6 | -3.6 | 2.411", "22.5 | 66.0 | 558.9 | 13.5 | -3.7 | -3.7 | 2.431", "25.0 | 71.4 | 679.4 | 15.6 | -3.8 | -3.8 | 2.452", "27.5 | 76.1 | 808.7 | 17.7 | -3.9 | -3.9 | 2.473", "30.0 | 80.3 | 945.6 | 19.9 | -4.0 | -4.0 | 2.495", "32.5 | 83.9 | 1089.3 | 22.2 | -4.0 | -4.0 | 2.518", "35.0 | 86.9 | 1238.7 | 24.6 | -3.9 | -3.9 | 2.542", "37.5 | 89.2 | 1393.0 | 27.1 | -3.8 | -3.8 | 2.567", "40.0 | 90.4 | 1550.7 | 29.7 | -3.7 | -3.7 | 2.592", "42.5 | 91.1 | 1710.0 | 31.8 | -3.8 | -3.8 | 2.615", "45.0 | 90.7 | 1869.6 | 34.1 | -3.8 | -3.8 | 2.639", "47.5 | 89.3 | 2027.2 | 36.0 | -4.0 | -4.0 | 2.661", "50.0 | 86.9 | 2180.1 | 36.8 | -4.5 | -4.5 | 2.679"]}, "tests_of_stability_r2SCAN": {"columns": ["strain_percent", "lowest_phonon", "stiffness_of_the_softest_long_wave_GPa"], "rows": ["15.0 | 2.19 THz at q = (0, 0.5, -0.5) | 57.6", "17.5 | 1.37 THz at q = (0, 0.5, -0.5) | 33.8", "20.0 | 3.01i THz at q = (0.5, 0.5, 0) | 8.1", "22.5 | 5.37i THz at q = (0.5, 0.5, 0) | -16.6", "25.0 | 7.01i THz at q = (0.5, 0.5, 0) | -40.3", "37.5 | 11.93i THz at q = (1, 0, 0) | –"]}, "path_PBEsol_strain_percent_and_stress_GPa": "0.0 0.0; 1.0 3.19; 2.5 7.99; 5.0 15.9; 7.5 23.8; 10.0 31.6; 12.5 39.1; 15.0 46.5; 17.5 53.5; 20.0 59.9; 22.5 65.9; 25.0 71.3; 27.5 76.0; 30.0 80.1; 32.5 83.7; 35.0 86.7; 37.5 88.7; 40.0 89.9; 42.5 90.5; 45.0 89.8; 47.5 88.1", "path_RPBE_strain_percent_and_stress_GPa": "0.0 -0.01; 1.0 2.94; 2.5 7.35; 5.0 14.5; 7.5 21.7; 10.0 28.7; 12.5 35.4; 15.0 41.9; 17.5 48.0; 20.0 53.7; 22.5 58.9; 25.0 63.5; 27.5 67.7; 30.0 71.1; 32.5 74.1; 35.0 76.5; 37.5 78.2; 40.0 79.0; 42.5 79.4; 45.0 78.7; 47.5 77.3", "at_the_highest_stress_r2SCAN": {"space_group": "R-3m (166)", "stresses_xx_yy_zz_yz_xz_xy_GPa_tension_positive": [-0.01, -0.01, 91.1, 0.0, 0.0, 0.0], "bonds_in_the_cell_with_their_lengths_unstrained_and_here_ang": ["6 Zr–N: 2.30 to 2.61"], "structure": {"cell_ang": [[-1.563, -0.903, 3.783], [1.563, -0.903, 3.783], [0.0, 1.805, 3.783]], "atoms_ang": ["Zr 0.000 0.000 0.000", "N 0.000 0.000 5.674"]}}, "run_times": ["r²SCAN relaxation of the crystal, in VASP, 2 runs (2 atoms): 46 to 193 s each on 16 vCPUs (AMD EPYC, Intel Xeon).", "r²SCAN relaxations along the path, in VASP, 2 runs (2 atoms): 336 to 1,211 s each on 16 vCPUs (AMD EPYC).", "r²SCAN single point at the peak, and a trial of moments, in VASP (2 atoms): 316 s on 16 vCPUs (AMD EPYC).", "r²SCAN phonons and stiffness of the unstrained crystal, in VASP (32 atoms): 1,596 s on 32 vCPUs (AMD EPYC).", "r²SCAN phonons and stiffness of the strained crystal, in VASP, 6 runs (32 atoms): 1,926 to 3,351 s each on 32 vCPUs (AMD EPYC, Intel Xeon).", "PBEsol relaxation of the crystal, in VASP (2 atoms): 34 s on 16 vCPUs (AMD EPYC).", "PBEsol relaxations along the path, in VASP (2 atoms): 512 s on 16 vCPUs (AMD EPYC).", "RPBE relaxation of the crystal, in VASP (2 atoms): 36 s on 16 vCPUs (AMD EPYC).", "RPBE relaxations along the path, in VASP (2 atoms): 604 s on 16 vCPUs (AMD EPYC)."]}